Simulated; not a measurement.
{"formula": "CoTa2S5", "space_group": "Cmcm", "property": "plasma frequency and Fermi velocity", "method": {"name": "r²SCAN+rVV10", "program": "The DFT code and BoltzTraP2 26.3.1", "known_error": "In our tests on 28 metals, its plasma frequencies missed the measured ones by 13% in the median and were mostly too high, most of all in the magnets Fe and FeSn, at 1.7 and 2.6 times the measured."}, "notes": ["BoltzTraP2 interpolated the bands from 342 irreducible k-points. The sums over the Fermi surface are at 300 K, without spin–orbit coupling. The plasma frequency is Drude's, unscreened. All electrons are taken to have one mean free path λ, which isn't calculated. Correlations that make electrons heavier are left out.", "These are the figures of the magnetic order that is given, and can change much with that order.", "The remaining notes are on the crystal's structure and ground state.", "r²SCAN+rVV10 can give a metal moments that are too large, or that the real one lacks, and can choose the wrong order."], "caution": "Some of these results are doubtful; see the notes after them.", "values": {"plasma_frequency_eV": 0.54, "rms_fermi_velocity_1e5_m_per_s": 1.31, "resistivity_times_mean_free_path_1e-16_ohm_m2": 246, "lowest_plasma_frequency_eV": 0.37, "highest_plasma_frequency_eV": 0.76, "resistivity_times_mean_free_path_along_best_axis_1e-16_ohm_m2": 134, "resistivity_times_mean_free_path_along_worst_axis_1e-16_ohm_m2": 519}, "structure": {"cell": {"a": 3.359, "b": 12.354, "c": 15.127}, "sites": [["Co", "4c", 0, 0.1943, 0.25], ["Ta", "8f", 0, 0.2797, 0.6078], ["S", "4c", 0, 0.8171, 0.25], ["S", "8f", 0, 0.0825, 0.1354], ["S", "8f", 0, 0.3505, 0.05]], "relaxed_in": "r²SCAN+rVV10", "starting_structure": "a guess, made by putting other elements into another crystal's structure, and relaxing or resizing it with learned potentials"}, "ground_state": {"method": "r²SCAN+rVV10", "program": "dft", "energy_above_hull_meV_per_atom": 38, "magnetic_order": "antiferromagnetic"}, "notes_on_the_results": {"notes": ["The plasma frequency is 0.76 eV along a, 0.38 along c and 0.37 along b, with a root mean square of 0.54. On their own k-mesh, these sums have 0.12 states per eV and atom at the Fermi level.", "The resistivity times λ is 134 × 10⁻¹⁶ Ω m² along a, 357 along c and 519 along b, with a harmonic mean of 246.", "In this method it has few carriers, whose number rests on a slight overlap of the bands, so these figures are only rough.", "The remaining notes are on the crystal's structure and ground state.", "The ground state's bands, in r²SCAN+rVV10, touch or overlap only slightly, and that functional can close a real gap."]}, "run_times": {"this_property": ["r²SCAN+rVV10 single point with band energies, 5 runs (16 atoms, 300 k-points, spin-polarised): from 52 s (bands at 68 k-points) to 2.1 min (bands at 320 k-points) on 16 vCPUs (AMD EPYC), summing to 8.1 min.", "BoltzTraP2, band interpolation and Boltzmann transport, 3 runs (16 atoms, 16 bands): from 3 s (68 irreducible k-points) to 3 s (342 irreducible k-points) on 4 vCPUs (AMD EPYC), summing to 9 s.", "Together these used 2.2 vCPU-hours."]}}